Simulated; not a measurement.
{"property": "segregation of a dopant, solute or vacancy to a planar fault", "host": "MoSi2", "host_structure": "C11b", "fault": "stacking fault on (1 1 0), with a shift of 1/4[1 -1 1]", "guest": "Pd on a site of Mo", "series": ["Guests on sites of Mo at the stacking fault on (1 1 0), with a shift of 1/4[1 -1 1] in C11b MoSi2"], "definition": "A segregation energy is that of the cell with the guest at a site, less that with it at the reference, 12.4 Å from the fault's middle. A negative one means that the fault binds the guest.", "method": "r²SCAN, with plane waves and PAW, in a fixed periodic cell of 132 sites, in which the faults lie 25 Å apart and the guest 9.0 Å from its images. The learned potential PET-MAD, which knows no charge, relaxed 15 starts, with the guest or its neighbours pushed off each site. r²SCAN relaxed every atom, from each ideal site, keeping each start's symmetry. The plane waves faded out smoothly about a cutoff of 450 eV, with Gaussian smearing of 0.2 eV, and energies are taken to zero width. It was relaxed on 3×3×1 k-points, and its energy is on 8×8×2. The DFT code's search for lower electronic states ran on each final structure, on the coarser mesh, and included magnetic ones. PBEsol and RPBE repeated the main sites as single points on r²SCAN's structures, at 360 and 360 eV. The structures were scaled by 0.998 for PBEsol and 1.010 for RPBE, which brings the pure host to that functional's own volume. There is no spin–orbit coupling, and no vibration or temperature. Neighbours are listed out to 3.14 Å, or to 1.22 times the nearest one's distance if that is more.", "known_errors": "These segregation energies haven't been checked against measurements. Wider or longer cells, or denser k-meshes, moved the energies of ten substitutional solutes in nonmagnetic elemental metals by 0.005 eV (5%) on average, and at most by 0.02. Larger cells weren't tried in compounds. A search with three times the starts and no symmetry changed one of 13 cases drawn at random, none of them an interstitial, by over 0.01 eV. That was Ni in TiN, by 0.06, which can leave its site in several directions. A metal's expansion is an estimate, corrected by the finer mesh's stress and a guessed stiffness, and can differ by 0.05 Å from its relaxed structure's.", "segregation_energy_on_the_site_nearest_the_fault's_middle_eV": {"r2SCAN": 0.541, "PBEsol": 0.549, "RPBE": 0.523}, "agreement": "The methods agree on the sign. They span 0.026, or 5% of their mean size.", "lowest_site_near_the_fault": {"height_ang": -3.35, "segregation_energy_eV": {"r2SCAN": -0.079, "PBEsol": -0.049, "RPBE": -0.059}}, "sites": [{"height_ang": -1.1, "segregation_energy_eV": {"r2SCAN": 0.541, "PBEsol": 0.549, "RPBE": 0.523}, "r2SCAN": {"without_the_guest": {"neighbours_ang": "2 Si at 2.573, 4 Si at 2.595, 2 Si at 2.606, 2 Si at 2.630", "bader_charge_e": 0.14}, "neighbours_ang": "2 Si at 2.532, 1 Si at 2.631, 1 Si at 2.637, 2 Si at 2.656, 2 Si at 2.682, 2 Si at 2.728, 2 Mo at 3.075", "move_off_the_site_ang": 0.15, "bader_charge_e": -0.64, "segregation_on_the_coarser_mesh_eV": 0.509}}, {"height_ang": -3.35, "segregation_energy_eV": {"r2SCAN": -0.079, "PBEsol": -0.049, "RPBE": -0.059}, "r2SCAN": {"without_the_guest": {"neighbours_ang": "2 Si at 2.596, 2 Si at 2.601, 2 Si at 2.607, 2 Si at 2.612, 2 Si at 2.623", "bader_charge_e": 0.16}, "neighbours_ang": "2 Si at 2.458, 4 Si at 2.615, 2 Si at 2.677, 2 Si at 2.858, 2 Mo at 3.025", "move_off_the_site_ang": 0.31, "bader_charge_e": -0.72, "segregation_on_the_coarser_mesh_eV": -0.131}}, {"height_ang": -5.61, "segregation_energy_eV": {"r2SCAN": 0.031}, "r2SCAN": {"without_the_guest": {"neighbours_ang": "2 Si at 2.597, 4 Si at 2.603, 2 Si at 2.609, 2 Si at 2.624", "bader_charge_e": 0.16}, "neighbours_ang": "6 Si at 2.621, 2 Si at 2.651, 2 Si at 2.681", "move_off_the_site_ang": 0.03, "bader_charge_e": -0.63, "segregation_on_the_coarser_mesh_eV": 0.012}}, {"height_ang": -10.15, "segregation_energy_eV": {"r2SCAN": 0.022}, "r2SCAN": {"without_the_guest": {"neighbours_ang": "8 Si at 2.604, 2 Si at 2.622", "bader_charge_e": 0.16}, "neighbours_ang": "4 Si at 2.623, 2 Si at 2.635, 2 Si at 2.641, 2 Si at 2.678", "move_off_the_site_ang": 0.0, "bader_charge_e": -0.63, "segregation_on_the_coarser_mesh_eV": 0.015}}, {"height_ang": -12.41, "role": "the reference", "stands_at_eV": 0.0, "r2SCAN": {"without_the_guest": {"neighbours_ang": "8 Si at 2.604, 2 Si at 2.622", "bader_charge_e": 0.16}, "neighbours_ang": "4 Si at 2.623, 4 Si at 2.638, 2 Si at 2.678", "move_off_the_site_ang": 0.0, "bader_charge_e": -0.63}}], "relaxation_volume_at_the_reference_from_the_cell's_pressure_r2SCAN_ang3": 2.2, "clean_fault_r2SCAN": {"energy_mJ_per_m2": 323, "expansion_along_the_normal_ang": -0.08, "volume_for_each_site_ang3": 13.32}, "perfect_crystal_r2SCAN": {"space_group": "I4/mmm (139)", "unstrained_cell_to_which_the_indices_refer": {"a_ang": 3.202, "b_ang": 3.202, "c_ang": 7.818, "alpha": 90.0, "beta": 90.0, "gamma": 90.0}, "bulk_modulus_at_fixed_shape_and_sites_GPa": 222}, "structures_r2SCAN": {"about": "The atoms are those nearest the guest, in Å from it, with z along the fault's normal.", "cell_ang": [[9.035, 0.0, 0.0], [4.496, 7.837, 0.0], [-2.259, 0.0, 24.824]], "at_a_height_of_-1.1_ang": ["Pd 0.000 0.000 0.000", "Si 1.132 0.652 -2.168", "Si -1.138 -0.657 -2.166", "Si 2.260 1.336 0.175", "Si -2.265 -1.339 0.175", "Si 0.014 2.653 0.103", "Si -0.021 -2.655 0.103", "Si 2.318 -1.338 0.149", "Si -2.325 1.333 0.151", "Si 0.001 1.275 2.411", "Si -0.012 -1.279 2.411", "Mo -1.143 1.955 -2.078", "Mo 1.138 -1.961 -2.079", "Mo 2.249 0.023 2.374", "Mo -2.260 -0.027 2.376", "Si 3.402 -0.651 -2.103", "Si -3.408 0.645 -2.103", "Si 1.128 3.268 -2.125", "Si -1.135 -3.272 -2.125", "Si 2.232 -2.589 2.368", "Si -2.241 2.586 2.368", "Si 2.254 2.600 2.377", "Si -2.264 -2.603 2.377", "Mo -0.004 -0.003 -4.356", "Mo 3.371 1.944 -2.086", "Mo -3.377 -1.948 -2.086", "Mo 2.245 3.917 0.134", "Mo -4.521 -0.002 0.178", "Mo -2.272 3.917 0.156", "Mo -0.015 3.880 2.353"], "at_the_reference": ["Pd 0.000 0.000 0.000", "Si -0.033 2.623 0.000", "Si -2.258 1.334 0.000", "Si 2.258 -1.334 0.000", "Si 0.033 -2.623 0.000", "Si -1.114 -0.645 -2.303", "Si 1.114 0.645 2.303", "Si -1.113 -0.645 2.304", "Si 1.113 0.645 -2.304", "Si -2.318 -1.342 0.000", "Si 2.318 1.342 0.000", "Mo -1.142 1.973 2.282", "Mo 1.142 -1.973 -2.282", "Mo -1.143 1.973 -2.282", "Mo 1.143 -1.973 2.282", "Si -3.389 0.649 2.271", "Si 1.124 3.263 2.271", "Si -3.390 0.649 -2.271", "Si 1.124 3.263 -2.271", "Si -1.124 -3.263 2.271", "Si 3.390 -0.649 2.271", "Si -1.124 -3.263 -2.271", "Si 3.389 -0.649 -2.271", "Mo -3.374 -1.954 2.261", "Mo -3.374 -1.954 -2.261", "Mo 3.374 1.954 2.261", "Mo 3.374 1.954 -2.261", "Mo 2.248 3.918 0.000", "Mo 4.517 0.000 0.000", "Mo 0.000 0.000 -4.535"]}, "run_times": ["r²SCAN relaxation of the perfect crystal, in the DFT code (3 atoms): 56 s on 8 vCPUs (AMD EPYC).", "a search of a boundary's structures on the learned potential PET-MAD (33 atoms): 34 s on 16 vCPUs (Intel Xeon).", "r²SCAN relaxation of a fault, with single points of it and of the perfect crystal, in the DFT code (33 atoms): 749 s on 16 vCPUs (AMD EPYC).", "a search of a guest's sites and forms on the learned potential PET-MAD (132 atoms): 81 s on 16 vCPUs (AMD EPYC).", "r²SCAN runs of the wide cell without a guest, in the DFT code, 2 runs (132 atoms): 123 to 306 s each on 16 vCPUs (AMD EPYC).", "r²SCAN relaxation and single point of a guest at one site, in the DFT code, 5 runs (132 atoms): 525 to 2,287 s each on 16 vCPUs (AMD EPYC, Intel Xeon).", "PBEsol search for the perfect crystal's volume, in the DFT code (3 atoms): 12 s on 8 vCPUs (AMD EPYC).", "PBEsol single points on r²SCAN's structures, in the DFT code, 3 runs (132 atoms): 181 to 495 s each on 16 vCPUs (AMD EPYC, Intel Xeon).", "RPBE search for the perfect crystal's volume, in the DFT code (3 atoms): 15 s on 8 vCPUs (AMD EPYC).", "RPBE single points on r²SCAN's structures, in the DFT code, 3 runs (132 atoms): 255 to 551 s each on 16 vCPUs (AMD EPYC, Intel Xeon, Intel Xeon 6975P-C)."]}